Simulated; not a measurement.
{"formula": "BaCuAsS3", "space_group": "Pbam", "property": "orbital make-up of the electronic states", "method": {"name": "r²SCAN, with Löwdin's projections of the states", "program": "our DFT code", "known_error": "In our tests on 61 crystals, our DFT code and VASP agreed within 0.05 eV on a centre and 1 point on a share nine times in ten, but another choice of orbitals often changes a share by 10 to 60% of itself, and typically moves a centre by 0.1 eV, or by 0.3 for an early metal's d and 0.7 for a metal's p."}, "notes": ["Our DFT code projects the states on free atoms' orbitals, made orthogonal by Löwdin's method, and our own script averages over energy, so counts and shares are approximate.", "A shell's centre is the mean energy of the middle 80% of its filled states, over all its element's atoms, and its marks are the means around their 10% and 90% points. Its count includes its share of the bonds, so a formally empty shell has one too.", "Energies are from the valence-band top, and states are counted down to −12 eV, or −17 for Ba 5p, As 4s, As 4p and S 3p. A shell may have gaps between its marks, so its centre is a mean and needn't be a level. Weight in a distant band can pull a mark far out, and the centre too.", "The shares of the highest filled and the lowest empty state are means over any states that are degenerate with them. Those within 0.3 eV can differ, since a flatter band nearby can outweigh that state.", "The rest of the states lies in shells that aren't named, such as most elements' outer s, or in no orbital, as between the atoms. Most metals' empty p shells aren't projected on, so their neighbours' counts and shares take in part of that weight.", "The empty d shell of Ba is projected on for the shares, and not for the counts.", "The d shell of Ba is wide enough to take in part of the neighbours' states, so its weight in the filled states can be too high.", "These states are calculated without spin–orbit coupling, which would split Ba 5p.", "The remaining notes are on the crystal's structure and ground state.", "r²SCAN puts Cu's and Ag's filled d levels too high, so such a compound's gap is typically 0.6 to 1.1 eV too narrow, and can close."], "values": {"filled_shells": {"Ba 5p": {"electrons_per_atom": 6.0, "centre_eV": -12.75, "lower_mark_eV": -13.6, "upper_mark_eV": -12.0}, "Cu 3d": {"electrons_per_atom": 9.8, "centre_eV": -1.55, "lower_mark_eV": -3.2, "upper_mark_eV": -0.4}, "As 4s": {"electrons_per_atom": 1.8, "centre_eV": -10.88, "lower_mark_eV": -15.2, "upper_mark_eV": -3.3}, "As 4p": {"electrons_per_atom": 2.8, "centre_eV": null, "lower_mark_eV": null, "upper_mark_eV": -1.4}, "S 3p": {"electrons_per_atom": 4.9, "centre_eV": -3.11, "lower_mark_eV": -5.8, "upper_mark_eV": -0.7}}, "shares_within_0.3_eV_of_the_valence_band_top_percent": {"Cu 3d": 47, "S 3p": 44, "As 4p": 3, "Ba 5d": 2, "As 4s": 1, "the rest": 4}, "shares_within_0.3_eV_of_the_conduction_band_bottom_percent": {"Ba 5d": 28, "As 4p": 27, "S 3p": 23, "As 4s": 8, "Cu 3d": 4, "the rest": 10}, "shares_of_the_highest_filled_state_percent": {"S 3p": 49, "Cu 3d": 45, "As 4s": 1, "As 4p": 1, "Ba 5d": 1, "the rest": 3}, "shares_of_the_lowest_empty_state_percent": {"Ba 5d": 35, "As 4p": 23, "S 3p": 22, "As 4s": 10, "Cu 3d": 3, "the rest": 8}}, "structure": {"cell": {"a": 11.617, "b": 12.328, "c": 8.305}, "sites": [["Ba", "4g", 0.0047, 0.1687, 0], ["Ba", "4h", 0.1712, 0.5268, 0.5], ["Cu", "8i", 0.2381, 0.321, 0.2449], ["As", "4g", 0.2082, 0.5424, 0], ["As", "4h", 0.0097, 0.2239, 0.5], ["S", "4g", 0.2375, 0.7295, 0], ["S", "4h", 0.1886, 0.7777, 0.5], ["S", "8i", 0.0391, 0.3402, 0.2916], ["S", "8i", 0.1725, 0.9921, 0.2014]], "relaxed_in": "r²SCAN", "starting_structure": "a guess, made by putting other elements into another crystal's structure, and relaxing or resizing it with learned potentials"}, "ground_state": {"method": "r²SCAN", "program": "our DFT code", "energy_above_hull_meV_per_atom": 0, "magnetic_order": "none"}, "notes_on_the_results": {"notes": ["Part of As 4p lies far down, among the s bands, which pull its lower mark down to −12.5 eV, and can pull its centre too, which comes out at −4.82 eV, so neither is given as a value.", "The highest energy at which Ba 5p holds most of the states is −11.96 eV, and the next band begins 2.25 eV above that."]}, "run_times": {"this_property": ["Our DFT code, r²SCAN single point with density of states, 2 runs (48 atoms, 3×3×3 k-mesh, 175-point k-mesh for the density of states): 3.8 to 4.8 min each on 16 vCPUs (Intel Xeon).", "Of these, the runs added for the analysis of the shells (methods run: r²SCAN) used 61 vCPU-minutes.", "Of these, the runs added for the analysis of the band edges (methods run: r²SCAN) used 77 vCPU-minutes.", "A calculation may also rest on runs that weren't added for it."]}}